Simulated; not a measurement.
{"film": "amorphous In–Ga–Sn–Zn oxide (In:Ga:Sn:Zn = 2:1:1:2)", "defect": "one H in an oxygen vacancy", "series": "Single H atoms in oxygen vacancies in amorphous In–Ga–Sn–Zn oxide (In:Ga:Sn:Zn = 2:1:1:2), from site to site", "method": "Plane-wave PAW DFT in our DFT code, at the one k-point (¼, ¼, ¼) and at the film's own fixed lattice. r²SCAN found the structures, with the middle of a smooth cutoff at 330 eV in the searches and then at 540 eV. HSE06, DD-PBE0 and HISS are single points at those structures, at 510 eV. DD-PBE0 has 1/ε∞ = 0.259 of exact exchange, by the film's calculated ε∞, and HISS is a double range-separated hybrid. An even number of electrons was relaxed without spin, and then tested for a lower magnetic state in r²SCAN, but in the hybrids only at saddles with a narrow gap. \"HSE06, relaxed\" is no single point, but has each structure converged again in HSE06. At each charge DFT relaxed starting structures about the site, and for a full shell that stayed there a learned potential proposed more. The lowest form at the site was taken, which needn't be the lowest in the cell. Where hops were searched, it then settled, step by step, into any lower minimum that it reaches with its electrons kept, either over less than 0.2 eV or, if that minimum is no hop away, by a way no higher than its lowest hop. Values are for the settled form unless they say otherwise. Only forms with the H on metal were searched, and a hydroxyl beside trapped electrons may lie lower, as one did by 1.1 eV in r²SCAN in a cell of amorphous SnO₂. Further electrons count as the defect's if a metal within 4.2 Å of the H has a good share of them, so their trap may be a new bond beside it. Some starts at −1 moved metals, an O or the H by 1 to 3 Å to make room for one, and how fast such a form arises is unknown. The learned potential followed up only the first round of those starts, and only where that gave a new or lower form. A hop moves an O or H by over 1.5 Å to another site, or changes what an H is bonded to. It keeps any trapped electrons at every minimum and saddle on its way, and in r²SCAN has a barrier back of at least 0.15 eV. Its barrier is r²SCAN's highest saddle over the start, with no zero-point energy or correction for images. Where it has several, those within 0.1 eV of that one were tested too, and some lower ones, as where its prefactor is large. Its rate adds the waiting time over any of them that lengthens the wait by a quarter or more in some method. An untested one may still be the slowest. A rate is along that one way, and counts no time in any minimum but the start. A hop's end may fall further. A single hop may be undone, so these aren't the activation energies of diffusion. Climbing-image nudged elastic bands (NEBs) ran towards the likeliest neighbouring minima. A saddle was sought at each hump, and any that converged was relaxed down both sides, until saddles, or NEBs with no hump, joined the two ends, or a few rounds had run. The lowest hops found are given, with each sort of end in turn. Rates are from harmonic transition-state theory with quantum modes and no thermal expansion, times Skodje and Truhlar's tunnelling factor for a parabolic barrier. A prefactor is one saddle's rate divided by exp(−barrier/kT), so it includes the zero-point energy, which the barrier leaves out. Every method's rate has r²SCAN's prefactor, in which any other mode within 15 cm⁻¹ of zero counts as 15. The modes are the whole cell's, at the lower cutoff. Structures and charges are r²SCAN's. A metal counts as bonded to O and to H within 2.65 and 2.45 Å for In, 2.35 and 2.2 Å for Ga, 2.6 and 2.35 Å for Sn and 2.5 and 2.25 Å for Zn. A bond to O is broken or made if it passes that by 0.15 Å on both sides. Coordinates are in Å from the O, the vacant site, the H or the middle of two H.", "film's_making": "The film is modelled by 6 cubic and periodic cells of 145 atoms, with no surface and no hydrogen of their own. They're fully oxidised (In at +3, Ga at +3, Sn at +4, Zn at +2), so no cation dopes them, and they have no carriers. A learned potential cooled each from a melt, at 30 K/ps from 1,900 to 700 K, at no pressure. Its cations began mixed at random, and cells so small can't show whether they would separate. 1 more of this film's cells was dropped for beginning to crystallise. r²SCAN relaxed the cells to zero pressure, though a cube keeps a shear stress, mostly of 1 to 2 GPa, and aged them: it put a vacancy (neutral, and +2) or a proton at each O, or a hydride beside each metal atom, relaxed, undid that and relaxed again, and kept forms that were over 0.04 eV lower with no O–O or metal–metal bond. A wider search can still find lower ones. A sputtered or ALD film isn't made so, and its structure may differ.", "known_errors": "A random sample of defects was repeated, across some tens of amorphous oxides of In or Sn with various other cations. At the same structures, 55 r²SCAN barriers differed in VASP by 0.04 eV (root mean square; 5% of their mean). Against the RPA at the same structures, 227 barriers differed by 14% of their mean in r²SCAN, 8% in HSE06, 7% in DD-PBE0 and 18% in HISS (root mean squares). On average r²SCAN's were 7% lower, and HISS's 7% higher. The following tests are of the same methods in amorphous In–Ga–Zn oxides, and not in this film. At 34 sites r²SCAN's search was repeated with twice the effort and another seed. Of their 50 lowest barriers, 37 stayed within 0.05 eV. The rest moved by a median of 24%, and three several-fold, mostly as the defect began in another form. At the full cutoff and with opposite finite differences, 12 hops' r²SCAN prefactors moved by 0.08 of a decade (root mean square; 20%), but the harmonic approximation itself wasn't tested. Converged again in cells eight times as large, in r²SCAN at the lower cutoff, 61 barriers moved by 0.10 eV (root mean square; 12% of their mean), and most where the defect rearranges the film widely. Nine more had saddles whose filled level lay over r²SCAN's conduction edge or within 0.3 eV of it, and at least four of those ionised. Even with their electrons kept at the defect, the nine fell by 25% on average (17% in HSE06 at those structures), and two by over 75%.", "lab_check": "Nothing that this method gives for defects in this film has been checked against measurements. Against six measured amorphous oxides with Sn or Mg, HSE06's gaps were on average 31% too narrow, and HISS's and DD-PBE0's 12 and 15% off (root mean squares). What follows is of the same method in oxides of In, Ga and Zn alone. We found no measured barrier or rate that is known to be this defect's, so these values are unchecked. Models of films' anneals and transistors' drift that were built on like calculations have missed their tests against measurements.", "cell": {"atoms": "In20 Ga10 Sn10 Zn20 O85", "side_Å": 12.07, "film's_density_g/cm³": 6.36}, "site": "cell 1, site 135 (InSn2Zn), an O that was chosen at random, apart from its cell's others", "charges": [{"charge": "+1", "start": {"vacant_O_site_in_the_perfect_film": {"its_metals_(and_how_many_O_each_has)": "Zn at 2.02 Å (5 O), Sn at 2.16 Å (6 O), In at 2.17 Å (6 O), Sn at 2.20 Å (6 O)", "Bader_charge_e": -1.32, "electron's_potential_energy_over_the_mean_at_O_eV": -0.04}, "hydrogen_is": "H on metal", "hydrogen": [{"nearest_O_Å": 2.497, "its_metals": "Zn at 1.79 Å (4 O), In at 1.93 Å (5 O)", "Bader_charge_e": -0.5}]}, "search": "36 relaxations at neighbouring places, 11 NEBs and 15 saddles", "ionising": "It can give electrons to the conduction band, as it becomes a hydroxyl. In r²SCAN the lowest such way found has its top 1.43 eV over the start. That is only an upper bound, and has no rate, since the band lies well over its true edge at this k-point. That way is lower than any hop that was found at this charge, so in r²SCAN it would probably ionise first.", "hops": [{"hop": "from H on metal to a hydroxyl", "saddles_on_the_way": 1, "H_moves_Å": [2.7], "film's_change": {"furthest_move": "In by 0.52 Å", "move_over_0.5_Å": "1 In"}, "saddle": {"its_unstable_mode_moves_most": "H", "hydrogen": [{"nearest_O_Å": 1.468, "its_metals": "Zn at 1.66 Å (3 O), In at 1.83 Å (4 O)", "Bader_charge_e": -0.12}], "atoms_within_3.5_Å_of_the_moving_H_xyz": "H 0.00 0.00 0.00; O -0.79 0.22 1.22; Zn 1.63 -0.19 0.25; In -0.76 0.39 -1.62; Ga -0.54 -1.46 2.08; O -1.56 -1.60 -1.45; O 1.37 -1.65 1.59; O 1.93 1.86 0.42; O -0.20 2.51 -1.12; In -0.06 2.64 1.19; In -2.81 0.72 1.65; O 1.24 -2.94 -1.00; O 3.20 -0.82 -0.64; Zn -0.78 -3.29 -0.72; Sn 1.78 2.56 -1.52; O -1.11 -3.04 1.25", "imaginary_wavenumber_cm⁻¹": 1064}, "end": {"hydrogen_is": "a hydroxyl", "hydrogen": [{"nearest_O_Å": 1.008, "next_O_Å": 1.64, "between_those_O_Å": 2.63, "nearest_O's_metals": "Ga at 1.95 Å (5 O), In at 2.24 Å (5 O), Zn at 2.40 Å (4 O)", "Bader_charge_e": 0.6}], "trapped_electrons": {"of_the_highest_filled_level": "In with 4 O has 18% (and gains 0.65 e), Zn with 4 O has 12% (and gains 0.24 e)", "closest_of_those_metals": "In–Zn at 2.82 Å, against 3.18 in the perfect film"}}, "end_over_the_start_eV": {"r²SCAN": 0.59, "HSE06": 0.58, "DD-PBE0": 0.62, "HISS": 0.94, "HSE06, relaxed": 0.57}, "barrier_eV": {"r²SCAN": 1.83, "HSE06": 1.89, "DD-PBE0": 1.91, "HISS": 2.09, "HSE06, relaxed": 1.88}, "barrier's_range_across_methods": {"eV": 0.27, "percent_of_their_mean": 14}, "zero-point_change_eV": -0.05, "rates": {"100 °C": {"prefactor_THz": 270.0, "log10_of_the_rate_per_second": {"r²SCAN": -10.2, "HSE06": -11.1, "DD-PBE0": -11.4, "HISS": -13.8, "HSE06, relaxed": -10.9}, "range_in_decades": 3.6, "H's_rate_over_D's": 2.3}, "250 °C": {"prefactor_THz": 160.0, "log10_of_the_rate_per_second": {"r²SCAN": -3.4, "HSE06": -4.0, "DD-PBE0": -4.2, "HISS": -6.0, "HSE06, relaxed": -3.9}, "range_in_decades": 2.6, "H's_rate_over_D's": 1.7}, "400 °C": {"prefactor_THz": 130.0, "log10_of_the_rate_per_second": {"r²SCAN": 0.5, "HSE06": 0.0, "DD-PBE0": -0.2, "HISS": -1.5, "HSE06, relaxed": 0.1}, "range_in_decades": 2.0, "H's_rate_over_D's": 1.5}}, "notes": ["At the end, in r²SCAN, the highest filled level lies over the conduction edge or within 0.3 eV of it, so in a larger cell the band may take its electrons."]}, {"hop": "from H on metal to a hydroxyl", "saddles_on_the_way": 1, "H_moves_Å": [3.28], "film's_change": {"furthest_move": "O by 0.63 Å", "move_over_0.5_Å": "1 O and 1 Zn", "bonds_broken": "1 In–O and 1 Zn–O"}, "saddle": {"its_unstable_mode_moves_most": "H", "hydrogen": [{"nearest_O_Å": 1.475, "its_metals": "In at 1.75 Å (4 O), Sn at 2.18 Å (5 O)", "Bader_charge_e": -0.09}], "atoms_within_3.5_Å_of_the_moving_H_xyz": "H 0.00 0.00 0.00; O -0.14 1.47 0.06; In -1.08 -1.37 -0.17; Sn 1.80 1.15 -0.40; O 1.85 0.50 1.58; Zn 1.26 -1.46 1.66; O 1.46 0.35 -2.22; O -0.78 -1.47 2.12; O -2.54 0.01 -0.92; In -0.03 1.48 2.32; Zn -1.65 1.86 -1.27; O -0.96 -1.55 -2.61; O -2.09 1.17 2.36; Zn 0.90 -1.29 -3.11", "imaginary_wavenumber_cm⁻¹": 1094}, "end": {"hydrogen_is": "a hydroxyl", "hydrogen": [{"nearest_O_Å": 0.972, "next_O_Å": 1.92, "between_those_O_Å": 2.87, "nearest_O's_metals": "Sn at 2.11 Å (5 O), In at 2.26 Å (6 O)", "Bader_charge_e": 0.58}], "trapped_electrons": {"of_the_highest_filled_level": "In with 4 O has 21% (and gains 0.77 e), Zn with 4 O has 7% (and gains 0.10 e)", "closest_of_those_metals": "In–Zn at 2.81 Å, against 3.18 in the perfect film"}}, "end_over_the_start_eV": {"r²SCAN": 0.66, "HSE06": 0.63, "DD-PBE0": 0.66, "HISS": 0.86, "HSE06, relaxed": 0.63}, "barrier_eV": {"r²SCAN": 1.89, "HSE06": 1.93, "DD-PBE0": 1.96, "HISS": 2.16, "HSE06, relaxed": 1.92}, "barrier's_range_across_methods": {"eV": 0.27, "percent_of_their_mean": 14}, "zero-point_change_eV": -0.05, "rates": {"100 °C": {"prefactor_THz": 180.0, "log10_of_the_rate_per_second": {"r²SCAN": -11.2, "HSE06": -11.8, "DD-PBE0": -12.1, "HISS": -14.9, "HSE06, relaxed": -11.7}, "range_in_decades": 3.7, "H's_rate_over_D's": 2.4}, "250 °C": {"prefactor_THz": 98.0, "log10_of_the_rate_per_second": {"r²SCAN": -4.2, "HSE06": -4.6, "DD-PBE0": -4.8, "HISS": -6.8, "HSE06, relaxed": -4.5}, "range_in_decades": 2.6, "H's_rate_over_D's": 1.7}, "400 °C": {"prefactor_THz": 79.0, "log10_of_the_rate_per_second": {"r²SCAN": -0.2, "HSE06": -0.5, "DD-PBE0": -0.7, "HISS": -2.3, "HSE06, relaxed": -0.5}, "range_in_decades": 2.0, "H's_rate_over_D's": 1.6}}}]}], "note_on_the_runs": "A run of rough relaxations has up to four, with the time of all and the steps of the longest.", "run_times": ["rough r²SCAN relaxations of a search, in our DFT code, 9 runs (145 atoms): 442 to 1,729 s each on 4 vCPUs (AMD EPYC, Intel Xeon).", "rough r²SCAN bands, with their saddles and descents, in our DFT code, 11 runs (145 atoms): 158 to 4,264 s each on 4 vCPUs (AMD EPYC, Intel Xeon).", "r²SCAN saddle search and single point, in our DFT code, 3 runs (145 atoms): 199 to 458 s each on 8 vCPUs (AMD EPYC, Intel Xeon).", "single points in HSE06, DD-PBE0, HISS, with the search for lower states, in our DFT code, 4 runs (145 atoms): 38 to 93 s each on one H100.", "HSE06 saddle search and single point, in our DFT code, 2 runs (145 atoms): 35 to 39 s each on one H100.", "r²SCAN relaxation and single point, in our DFT code, 2 runs (145 atoms): 229 to 264 s each on 8 vCPUs (AMD EPYC, Intel Xeon).", "HSE06 relaxation and single point, in our DFT code, 2 runs (145 atoms): 21 to 23 s each on one H100.", "the whole cell's rough r²SCAN force constants, by finite differences, in our DFT code, 3 runs (145 atoms): 128 to 161 s each on one H100."]}